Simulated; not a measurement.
{"formula": "TiAu9", "space_group": "C2/m", "property": "orbital make-up of the electronic states", "method": {"name": "r²SCAN, with Löwdin's projections of the states", "program": "our DFT code", "known_error": "In our tests on 61 crystals, our DFT code and VASP agreed within 0.05 eV on a centre and 1 point on a share nine times in ten, but another choice of orbitals often changes a share by 10 to 60% of itself, and typically moves a centre by 0.1 eV, or by 0.3 for an early metal's d and 0.7 for a metal's p."}, "notes": ["Our DFT code projects the states on free atoms' orbitals, made orthogonal by Löwdin's method, and our own script averages over energy, so counts and shares are approximate.", "A shell's centre is the mean energy of the middle 80% of its filled states, over all its element's atoms, and its marks are the means around their 10% and 90% points. Its count includes its share of the bonds, so a formally empty shell has one too.", "Energies are from the Fermi level, and states are counted down to −12 eV, or −17 for Ti 3d. A shell may have gaps between its marks, so its centre is a mean and needn't be a level. Weight in a distant band can pull a mark far out, and the centre too.", "Densities of states are of both spins, and are converged to about 5%, except beside narrow peaks and in dips. Those at the Fermi level are averaged over about 0.1 eV, so beside a steep edge they take in its tail.", "The rest of the states lies in shells that aren't named, such as most elements' outer s, or in no orbital, as between the atoms. Most metals' empty p shells aren't projected on, so their neighbours' counts and shares take in part of that weight.", "These states are calculated without spin–orbit coupling, which would split Au 5d."], "values": {"filled_shells": {"Ti 3d": {"electrons_per_atom": 2.9, "centre_eV": -2.26, "lower_mark_eV": -6.2, "upper_mark_eV": -0.2}, "Au 5d": {"electrons_per_atom": 9.7, "centre_eV": -4.53, "lower_mark_eV": -6.6, "upper_mark_eV": -2.5}}, "states_at_the_fermi_level_per_eV_per_atom": 0.42, "mean_states_per_eV_per_atom_in_ranges_from_the_fermi_level": {"−1.5 to 0 eV": 0.37, "−0.3 to 0 eV": 0.42, "0 to 0.3 eV": 0.4, "0 to 1.5 eV": 0.61}, "shares_at_the_fermi_level_percent": {"Ti 3d": 42, "Au 5d": 21, "the rest": 37}, "states_at_the_fermi_level_per_eV_per_atom_of_its_element": {"Ti 3d": 1.78, "Au 5d": 0.097}}, "structure": {"cell": {"a": 9.142, "b": 4.068, "c": 9.31, "beta": 91.63}, "sites": [["Ti", "2a", 0, 0, 0], ["Au", "2d", 0, 0.5, 0.5], ["Au", "4i", 0.1022, 0, 0.2935], ["Au", "4i", 0.2, 0, 0.5998], ["Au", "4i", 0.2977, 0, 0.9061], ["Au", "4i", 0.4095, 0, 0.1944]], "relaxed_in": "r²SCAN", "starting_structure": "a guess, made by putting other elements into another crystal's structure, and relaxing or resizing it with learned potentials"}, "ground_state": {"method": "r²SCAN", "program": "our DFT code", "energy_above_hull_meV_per_atom": 19, "magnetic_order": "none"}, "notes_on_the_results": {"notes": ["Within 1.5 eV of the Fermi level the density of states, per eV and atom and averaged over about 0.1 eV, is highest (0.81) at +0.65 eV. Within 1.5 eV of the Fermi level it is lowest (0.27) at −1.45 eV."]}, "run_times": {"this_property": ["Our DFT code, r²SCAN single point with density of states (10 atoms, 400 k-points, 2,268-point k-mesh for the density of states): 35 s on 16 vCPUs (AMD EPYC)."]}}